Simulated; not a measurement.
{"series": "Wet etching by F⁻, with 2 further water molecules: Si–NHSiH₃, with OH or F on the centre", "what_changes": "the number of F groups on the centre", "about": "These values are gathered from the members' own records, and the series may have further members that aren't given here. A pair of members is compared in the methods that have both. The methods disagree on it if two put it in opposite orders, each by more than any stated margin, and it's otherwise too close to tell if one is within that margin. Signs are counted likewise. A percentage is null where the mean size is within the margin. Agreement between methods doesn't show that they're right.", "quantities": [{"quantity": "the free-energy barrier at 25 °C, in kJ/mol, as the largest rise from the separate reactants, their complex or an intermediate", "methods_and_checks": ["Each cluster is a free molecule, whose name gives the bond that breaks after a dash, or as atoms 1 and 2 of its SMILES, and one step's rate isn't a film's etch rate. The functionals' values are def2-TZVPD single points by PySCF 2.15.1, in SMD water unless another continuum is named, on B3LYP-D4's structures, which a learned potential proposed, and with B3LYP-D4's vibrations. Any CCSD(T) is Psi4 1.11's DLPNO, with MP2's correction to the basis limit and ωB97M-V's solvation. The separate reactants are the cluster alone, and the etchant with its waters, each at 1 mol/L but for water, which is pure. Every method's barrier is along the path whose top is the lowest found by ωB97M-V, though it may start from a minimum beside that path, and every method's highest free energy is on that same path, which needn't be the lowest by the other methods. These calculations missed their check against measurements. ωB97M-V's barriers are 13 kJ/mol (17%) off on average for molecules in water, and order 49 of 53 clearly different pairs rightly, but its differences are about as far off as the measured ones are large. Against films' etch rates it's 27 kJ/mol (30%) off for Si, Ge and their compounds, and 44 (54%) too low for metals' oxides. It orders only 24 of 35 clear pairs of films rightly, and wrongly makes nitride faster than silica in dilute HF, and Ge slower than Si in H₂O₂."], "members": [{"member": "Si(OH)₃–NHSiH₃", "note": "Associative.", "ωB97M-V": 50.6, "PBE0-D3(BJ)": 54.0, "r²SCAN-D4": 49.4, "LC-ωPBE-D3(BJ)": 55.2, "CCSD(T)": 51.5, "ωB97M-V in C-PCM": 57.4}, {"member": "SiF₃–NHSiH₃", "note": "Associative.", "ωB97M-V": 51.8, "PBE0-D3(BJ)": 44.9, "r²SCAN-D4": 37.4, "LC-ωPBE-D3(BJ)": 44.7, "CCSD(T)": 61.6, "ωB97M-V in C-PCM": 49.6}], "agreement": {"margin": 4.0, "all methods": {"on_each_member's_sign": {"agree": 2, "disagree": 0}, "on_each_pair's_order": {"agree": 0, "disagree": 1}}, "PBE0-D3(BJ) against ωB97M-V": {"on_each_member's_sign": {"agree": 2, "disagree": 0}, "on_each_pair's_order": {"agree": 0, "disagree": 0, "too_close_to_tell": 1}, "mean_difference": -1.75, "mean_absolute_difference_as_percent_of_the_mean_size": 10.1, "mean_absolute_difference_in_changes_between_members_as_percent_of_their_mean_size": null}, "r²SCAN-D4 against ωB97M-V": {"on_each_member's_sign": {"agree": 2, "disagree": 0}, "on_each_pair's_order": {"agree": 0, "disagree": 0, "too_close_to_tell": 1}, "mean_difference": -7.8, "mean_absolute_difference_as_percent_of_the_mean_size": 15.2, "mean_absolute_difference_in_changes_between_members_as_percent_of_their_mean_size": null}, "LC-ωPBE-D3(BJ) against ωB97M-V": {"on_each_member's_sign": {"agree": 2, "disagree": 0}, "on_each_pair's_order": {"agree": 0, "disagree": 0, "too_close_to_tell": 1}, "mean_difference": -1.25, "mean_absolute_difference_as_percent_of_the_mean_size": 11.4, "mean_absolute_difference_in_changes_between_members_as_percent_of_their_mean_size": null}, "CCSD(T) against ωB97M-V": {"on_each_member's_sign": {"agree": 2, "disagree": 0}, "on_each_pair's_order": {"agree": 0, "disagree": 0, "too_close_to_tell": 1}, "mean_difference": 5.35, "mean_absolute_difference_as_percent_of_the_mean_size": 10.4, "mean_absolute_difference_in_changes_between_members_as_percent_of_their_mean_size": null}, "ωB97M-V in C-PCM against ωB97M-V": {"on_each_member's_sign": {"agree": 2, "disagree": 0}, "on_each_pair's_order": {"agree": 0, "disagree": 0, "too_close_to_tell": 1}, "mean_difference": 2.3, "mean_absolute_difference_as_percent_of_the_mean_size": 8.8, "mean_absolute_difference_in_changes_between_members_as_percent_of_their_mean_size": null}}}, {"quantity": "the path's highest free energy above the separate reactants at 25 °C, in kJ/mol", "methods_and_checks": ["Each cluster is a free molecule, whose name gives the bond that breaks after a dash, or as atoms 1 and 2 of its SMILES, and one step's rate isn't a film's etch rate. The functionals' values are def2-TZVPD single points by PySCF 2.15.1, in SMD water unless another continuum is named, on B3LYP-D4's structures, which a learned potential proposed, and with B3LYP-D4's vibrations. Any CCSD(T) is Psi4 1.11's DLPNO, with MP2's correction to the basis limit and ωB97M-V's solvation. The separate reactants are the cluster alone, and the etchant with its waters, each at 1 mol/L but for water, which is pure. Every method's barrier is along the path whose top is the lowest found by ωB97M-V, though it may start from a minimum beside that path, and every method's highest free energy is on that same path, which needn't be the lowest by the other methods. These calculations missed their check against measurements. ωB97M-V's barriers are 13 kJ/mol (17%) off on average for molecules in water, and order 49 of 53 clearly different pairs rightly, but its differences are about as far off as the measured ones are large. Against films' etch rates it's 27 kJ/mol (30%) off for Si, Ge and their compounds, and 44 (54%) too low for metals' oxides. It orders only 24 of 35 clear pairs of films rightly, and wrongly makes nitride faster than silica in dilute HF, and Ge slower than Si in H₂O₂."], "members": [{"member": "Si(OH)₃–NHSiH₃", "ωB97M-V": 50.2, "PBE0-D3(BJ)": 50.2, "r²SCAN-D4": 40.0, "LC-ωPBE-D3(BJ)": 55.2, "CCSD(T)": 51.5, "ωB97M-V in C-PCM": 51.4}, {"member": "SiF₃–NHSiH₃", "ωB97M-V": 14.9, "PBE0-D3(BJ)": 17.8, "r²SCAN-D4": 10.9, "LC-ωPBE-D3(BJ)": 19.7, "CCSD(T)": 16.8, "ωB97M-V in C-PCM": 17.2}], "agreement": {"margin": 4.0, "all methods": {"on_each_member's_sign": {"agree": 2, "disagree": 0}, "on_each_pair's_order": {"agree": 1, "disagree": 0}}, "PBE0-D3(BJ) against ωB97M-V": {"on_each_member's_sign": {"agree": 2, "disagree": 0}, "on_each_pair's_order": {"agree": 1, "disagree": 0}, "mean_difference": 1.45, "mean_absolute_difference_as_percent_of_the_mean_size": 4.5, "mean_absolute_difference_in_changes_between_members_as_percent_of_their_mean_size": 8.2}, "r²SCAN-D4 against ωB97M-V": {"on_each_member's_sign": {"agree": 2, "disagree": 0}, "on_each_pair's_order": {"agree": 1, "disagree": 0}, "mean_difference": -7.1, "mean_absolute_difference_as_percent_of_the_mean_size": 21.8, "mean_absolute_difference_in_changes_between_members_as_percent_of_their_mean_size": 17.6}, "LC-ωPBE-D3(BJ) against ωB97M-V": {"on_each_member's_sign": {"agree": 2, "disagree": 0}, "on_each_pair's_order": {"agree": 1, "disagree": 0}, "mean_difference": 4.9, "mean_absolute_difference_as_percent_of_the_mean_size": 15.1, "mean_absolute_difference_in_changes_between_members_as_percent_of_their_mean_size": 0.6}, "CCSD(T) against ωB97M-V": {"on_each_member's_sign": {"agree": 2, "disagree": 0}, "on_each_pair's_order": {"agree": 1, "disagree": 0}, "mean_difference": 1.6, "mean_absolute_difference_as_percent_of_the_mean_size": 4.9, "mean_absolute_difference_in_changes_between_members_as_percent_of_their_mean_size": 1.7}, "ωB97M-V in C-PCM against ωB97M-V": {"on_each_member's_sign": {"agree": 2, "disagree": 0}, "on_each_pair's_order": {"agree": 1, "disagree": 0}, "mean_difference": 1.75, "mean_absolute_difference_as_percent_of_the_mean_size": 5.4, "mean_absolute_difference_in_changes_between_members_as_percent_of_their_mean_size": 3.1}}}]}